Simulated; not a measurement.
{"formula": "FrGa(SO4)2", "space_group": "P-3", "property": "effective masses", "method": {"name": "r²SCAN without spin–orbit coupling or phonons, as the bare bands' conductivity masses, averaged over each edge's carriers at 300 K", "program": "The DFT code and BoltzTraP2 26.3.1"}, "notes": ["A carrier's mass is the harmonic mean over directions.", "The distance to the next band is the least at one k-point, among the states within 0.1 eV of the edge.", "Spin–orbit coupling on its heavy atoms can change the masses markedly.", "The remaining notes are on the crystal's structure and ground state.", "Rough estimates, from structures that learned potentials relaxed, put some other structures of this formula higher, and DFT didn't calculate them.", "Nearly all the compounds of Fr from which the hull is built are copies of like elements' compounds, so a missing competing phase is likelier than usual.", "The gap in r²SCAN is typically 20 to 30% too narrow, by our tests."], "caution": "Some of these results are doubtful; see the notes after them.", "structure": {"cell": {"a": 4.821, "c": 9.147}, "sites": [["Fr", "1a", 0, 0, 0], ["Ga", "1b", 0, 0, 0.5], ["S", "2d", "1/3", "2/3", 0.3198], ["O", "2d", "1/3", "2/3", 0.1609], ["O", "6g", 0.0666, 0.3563, 0.3736]], "relaxed_in": "r²SCAN", "starting_structure": "a guess, made by putting other elements into another crystal's structure, with its cell estimated from like compounds, by learned potentials and a fit to DFT's volumes"}, "values": {"electron_mass_mₑ": 0.55, "electron_masses_by_direction_mₑ": {"in the ab plane": 0.54, "along c": 0.57}, "electron_density_of_states_mass_mₑ": 0.54, "effective_density_of_conduction_states_at_300_K_per_cm3": 1e+19, "conduction_bottom_at": "Γ", "distance_to_the_next_conduction_band_eV": 1.68, "hole_mass_mₑ": 4.8, "hole_masses_by_direction_mₑ": {"in the ab plane": 6.2, "along c": 3.4}, "hole_density_of_states_mass_mₑ": 7.8, "effective_density_of_valence_states_at_300_K_per_cm3": 5.5e+20, "valence_top_at": "A", "distance_to_the_next_valence_band_eV": 0.0}, "ground_state": {"method": "r²SCAN", "program": "dft", "energy_above_hull_meV_per_atom": 0, "magnetic_order": "none"}, "notes_on_the_results": {"notes": ["Two bands meet at the valence top, to within 5 meV."], "on_the_method": {"known_error": "We have no test on bands as narrow as its holes', whose masses depend strongly on the functional, and whose real carriers often hop as small polarons, while in our tests the electrons' masses of 12 semiconductors were 8% off HSE06's."}}, "run_times": {"this_property": ["r²SCAN single point with band energies, 2 runs (12 atoms, 75 k-points): 20 s (bands at 46 k-points) and 23 s (bands at 68 k-points) on 4 vCPUs (Intel Xeon).", "r²SCAN single point with band energies, 3 runs (12 atoms, 75 k-points): from 20 s (bands at 216 k-points) to 21 s (bands at 320 k-points) on 16 vCPUs (Intel Xeon), summing to 61 s.", "BoltzTraP2, band interpolation and Boltzmann transport (12 atoms, 6 bands, 290 irreducible k-points): 8 s on 4 vCPUs (AMD EPYC).", "Together these used 20 vCPU-minutes."]}}